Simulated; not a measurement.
{"subject": "a clean grain boundary", "material": "HfN (rock salt)", "boundary": "Σ21 (4-21)[11-2] symmetric tilt boundary", "method": "Plane-wave PAW DFT in our DFT code, at 0 K, without vibrations or spin–orbit coupling. The cell is a periodic bicrystal of 96 atoms, with two equivalent boundaries about 13 Å apart. r²SCAN relaxed its atoms (to 0.01 eV/Å, from a shaken start in place of the program's test for saddles) and its third vector, with the other two held at r²SCAN's bulk lattice. The boundary's energy is the bicrystal's excess over the perfect crystal, on the same k-points in the plane. The work of separation is the energy to part one boundary into two faces in the same repeat, so it has no plastic work and no larger reconstruction. The faces are as the cut leaves them, and may keep part of the boundary. r²SCAN relaxed the faces on a coarser mesh, and their energy is on the bicrystal's. The values in PBEsol and RPBE are single points on r²SCAN's structures, scaled evenly to each method's own bulk volume. The bicrystal's mesh has 80 k-points, a Gaussian smearing of 0.15 eV is extrapolated to none, and the smooth cutoff's middle is 510 eV in r²SCAN, 480 eV in PBEsol and 480 eV in RPBE. The search for lower electronic states was on for these energies.", "search": "Potentials only proposed the structures. 1,845 trials, many with annealing, varied the grains' slide and the boundary's number of atoms, in repeats of up to 2 coincidence cells, at the crystal's own composition. Most ran on the learned potential NEP89, and the learned potential PET-MAD ranked the best. The first two searches, which were independent, ended on the same energy. r²SCAN relaxed 5 candidates, and this is the lowest that ended soundly, or the simplest within 0.003 J/m² plus 0.7% of it. The cut is the weakest that the potential found among 63 flat and wavy ones.", "lab_check": "Our energies of conducting compounds' boundaries have no lab check, as we found no usable measurement.", "our_tests": "These are of samples from all our crystals. Of 62 boundaries searched again, about three times as long and from other seeds, 4 fell by 3 to 5% in energy and no other by over 1%. In 30, grains 1.7 times as thick changed the energy by 1.3% on average (at most 6.5%), and the excess volume by 0.03 Å (10% of its mean). Relaxing 13 again, with no symmetry and the program's own tolerances and test for saddles, left 12 within 0.5%, while one grain of the other transformed. On six, VASP's r²SCAN was within 3% of our DFT code's in the work of separation, and in the energy within 4%, or 0.003 J/m² for a twin of 0.02.", "doubts": ["Its work of separation is an upper bound, as a larger repeat or a further search may find a weaker cut."], "geometry": {"relation": "The upper grain is the lower one turned by 180° about the boundary's normal.", "disorientation_deg": 44.4, "lower_grain's_directions": {"x": "[11-2]", "y": "[132]"}, "r²SCAN_lattice_constants_A": [4.525, 4.525, 4.525], "in_series": ["symmetric tilt about [11-2], at 44.4° (the tilt angle, which is 0° on (1-10))"]}, "boundary_energy_J_m2": {"r²SCAN": 1.758, "PBEsol": 2.119, "RPBE": 1.538}, "work_of_separation_J_m2": {"r²SCAN": 2.89, "PBEsol": 3.02, "RPBE": 2.24}, "agreement": "The methods agree on the sign of the boundary's energy, and span 33% of r²SCAN's value. The methods agree on the sign of the work of separation, and span 27% of r²SCAN's value.", "r²SCAN_plain_faces": {"about": "r²SCAN relaxed the perfect crystal's slab, 14 Å thick or more and in its smallest repeat, at the flat cut on this plane that the potential found weakest. Where the grains' planes differ, it's the mean of their two slabs. The work to those faces is the work of that cleaving less the boundary's energy.", "work_of_cleaving_the_perfect_crystal_J_m2": 4.66, "work_of_separation_to_those_faces_J_m2": 2.9}, "r²SCAN_form": {"about": "A bond joins unlike atoms within 2.83 Å, so any between like atoms go uncounted. An atom is disturbed if its nearest shells, of twelve or more atoms, lie, as a root mean square, over a tenth of the shortest bond from their places in either grain. A hole's radius is the distance from its middle to the nearest nucleus. Counts are for one boundary.", "excess_volume_A3_per_A2": 0.65, "repeat_in_coincidence_cells": 1, "repeat's_area_A2": 46.9, "the_boundary's_plane_is": "a glide plane", "disturbed_atoms_per_nm2": 51.1, "net_bonds_missing_per_nm2": 21.3, "bonds_cut_in_separation_per_nm2": 8.5, "shortest_distances_A": {"bicrystal": {"Hf–Hf": 2.93, "Hf–N": 2.12, "N–N": 2.93}, "bulk": {"Hf–Hf": 3.2, "Hf–N": 2.26, "N–N": 3.2}}, "roomiest_hole's_radius_A": {"bicrystal": 2.11, "bulk": 1.96}}, "r²SCAN_sites": {"about": "The 12 most disturbed of the boundary's unlike sites, and then the bulk's.", "columns": ["element", "height_over_the_boundary_A", "in_each_repeat", "bonds", "shortest_bond_A", "mean_bond_A", "voronoi_volume_A3", "bader_charge_e"], "rows": [["N", 0.73, 2, 4, 2.12, 2.14, 13.6, -1.81], ["Hf", 0.73, 2, 4, 2.16, 2.23, 14.6, 1.39], ["N", 0.94, 2, 5, 2.16, 2.28, 13.6, -1.95], ["Hf", 0.85, 2, 5, 2.12, 2.26, 13.5, 2.07], ["Hf", 1.45, 2, 5, 2.16, 2.24, 13.0, 2.2], ["N", 1.66, 2, 5, 2.13, 2.21, 12.5, -1.94], ["N", 2.13, 2, 5, 2.2, 2.25, 13.2, -1.87], ["Hf", 2.14, 2, 5, 2.2, 2.28, 13.6, 1.43], ["Hf", 2.5, 2, 6, 2.13, 2.23, 11.1, 2.2], ["N", 2.55, 2, 6, 2.23, 2.26, 11.6, -2.02], ["Hf", 2.92, 2, 6, 2.22, 2.28, 11.8, 2.08], ["N", 3.06, 2, 6, 2.19, 2.29, 11.8, -1.98], ["Hf", "bulk", null, 6, 2.26, 2.26, 11.6, 2.02], ["N", "bulk", null, 6, 2.26, 2.26, 11.6, -2.02]]}, "r²SCAN_other_forms": [{"repeat_in_coincidence_cells": 2, "boundary_energy_J_m2": 1.852, "excess_volume_A3_per_A2": 0.69}, {"repeat_in_coincidence_cells": 1, "boundary_energy_J_m2": 1.942, "excess_volume_A3_per_A2": 0.97}], "r²SCAN_structure": {"about": "The relaxed bicrystal, in Cartesian Å. One boundary lies at z = 12.50, and the other at about 0.", "cell": [[5.542, 0.0, 0.0], [0.0, 8.466, 0.0], [0.0, 0.0, 25.008]], "atoms": ["N 1.71 5.18 0.73", "Hf 4.42 0.81 0.73", "Hf 5.40 6.25 0.85", "N 2.68 2.09 0.94", "Hf 0.95 3.29 1.45", "N 3.68 7.47 1.66", "N 4.64 4.57 2.13", "Hf 1.80 0.22 2.14", "Hf 2.76 5.74 2.50", "N 5.51 1.53 2.55", "Hf 3.67 2.74 2.92", "N 0.89 6.90 3.06", "N 1.81 3.90 3.45", "Hf 4.64 8.15 3.55", "Hf 0.02 5.15 4.04", "N 2.77 0.92 4.04", "Hf 0.89 2.11 4.50", "N 3.69 6.33 4.53", "N 4.61 3.33 4.99", "Hf 1.85 7.54 5.05", "Hf 2.76 4.50 5.51", "N 5.54 0.29 5.52", "Hf 3.69 1.52 6.00", "N 0.94 5.75 6.03", "N 1.83 2.71 6.47", "Hf 4.62 6.95 6.51", "N 2.77 8.17 6.99", "Hf 0.01 3.96 7.00", "Hf 0.92 0.92 7.46", "N 3.71 5.14 7.52", "N 4.63 2.13 7.98", "Hf 1.88 6.35 8.01", "N 0.00 7.55 8.46", "Hf 2.76 3.31 8.47", "Hf 3.68 0.31 8.95", "N 0.96 4.57 9.06", "N 1.88 1.56 9.45", "Hf 4.65 5.73 9.58", "N 2.80 6.93 9.95", "Hf 0.01 2.72 10.01", "Hf 0.97 8.24 10.37", "N 3.67 3.90 10.37", "N 4.63 1.00 10.85", "Hf 1.82 5.18 11.05", "N 0.09 6.37 11.56", "Hf 2.92 2.22 11.65", "Hf 3.89 7.66 11.77", "N 1.07 3.29 11.78", "N 3.84 3.29 13.23", "Hf 1.12 7.66 13.24", "Hf 0.15 2.22 13.36", "N 2.86 6.37 13.44", "Hf 4.59 5.18 13.95", "N 1.86 1.00 14.16", "N 0.90 3.90 14.63", "Hf 3.74 8.24 14.64", "Hf 2.78 2.72 15.00", "N 0.03 6.93 15.06", "Hf 1.87 5.73 15.43", "N 4.65 1.56 15.56", "N 3.73 4.57 15.95", "Hf 0.91 0.31 16.05", "Hf 5.53 3.31 16.54", "N 2.77 7.55 16.55", "Hf 4.65 6.35 17.00", "N 1.86 2.13 17.03", "N 0.94 5.14 17.49", "Hf 3.69 0.92 17.55", "Hf 2.78 3.96 18.01", "N 0.00 8.17 18.02", "Hf 1.85 6.95 18.50", "N 4.60 2.71 18.54", "N 3.71 5.75 18.98", "Hf 0.92 1.52 19.01", "N 2.77 0.29 19.49", "Hf 5.54 4.50 19.50", "Hf 4.62 7.54 19.96", "N 1.83 3.33 20.02", "N 0.91 6.33 20.48", "Hf 3.66 2.11 20.51", "N 5.54 0.92 20.97", "Hf 2.79 5.15 20.97", "Hf 1.86 8.15 21.46", "N 4.58 3.90 21.56", "N 3.67 6.90 21.95", "Hf 0.90 2.74 22.09", "N 2.74 1.53 22.45", "Hf 5.53 5.74 22.51", "Hf 4.57 0.22 22.87", "N 1.87 4.57 22.88", "N 0.91 7.47 23.35", "Hf 3.72 3.29 23.56", "N 5.45 2.09 24.07", "Hf 2.62 6.25 24.16", "Hf 1.65 0.81 24.28", "N 4.48 5.18 24.28"]}, "notes_on_the_results": {"doubts": ["In r²SCAN, PBEsol and RPBE the cleaved cell is spin-polarised."]}, "run_times": ["search for the boundary's low forms, on the learned potential NEP89 (in LAMMPS) and the learned potential PET-MAD, 2 runs: 1,081 to 1,087 s each on 16 vCPUs (AMD EPYC).", "r²SCAN relaxation of the bulk, in our DFT code (2 atoms): 20 s on 16 vCPUs (AMD EPYC).", "r²SCAN relaxation of one form of the boundary, with single points of it and of the perfect crystal, in our DFT code, 3 runs (96 to 100 atoms): 1,009 to 1,249 s each on 16 vCPUs (AMD EPYC, Intel Xeon).", "r²SCAN relaxation of one form of the boundary, with single points of it and of the perfect crystal, in our DFT code (192 atoms): 1,200 s on 32 vCPUs (Intel Xeon).", "r²SCAN relaxation of one form of the boundary, with single points of it and of the perfect crystal, in our DFT code (200 atoms): 80 s on one H100.", "r²SCAN single points of the bicrystal and the perfect crystal, in our DFT code, 3 runs (96 to 192 atoms): 48 to 159 s each on one H100.", "search for the weakest cut, on the learned potential PET-MAD (96 atoms): 94 s on 16 vCPUs (AMD EPYC).", "r²SCAN relaxation and single point of the cleaved cell, in our DFT code, 2 runs (58 to 96 atoms): 132 to 351 s each on one H100.", "PBEsol relaxation of the bulk, in our DFT code (2 atoms): 17 s on 16 vCPUs (AMD EPYC).", "PBEsol single points of the bicrystal and the perfect crystal, in our DFT code (96 atoms): 28 s on one H100.", "PBEsol single point of the cleaved cell, in our DFT code (96 atoms): 87 s on one H100.", "RPBE relaxation of the bulk, in our DFT code (2 atoms): 18 s on 16 vCPUs (AMD EPYC).", "RPBE single points of the bicrystal and the perfect crystal, in our DFT code (96 atoms): 39 s on one H100.", "RPBE single point of the cleaved cell, in our DFT code (96 atoms): 95 s on one H100.", "search for the perfect crystal's weakest flat cut, on the learned potential PET-MAD (58 atoms): 29 s on 8 vCPUs (Intel Xeon)."]}